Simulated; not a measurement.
{"series": "added HX (1.5 per nm², or 2/5 for each (1×1) cell of the unreconstructed face), on α-quartz SiO₂(10-10) with 7.6 vicinal silanols per nm²", "what_changes": "the halogen X", "about": "These values are gathered from the members' own records, and the series may have further members that aren't given here. A pair of members is compared in the methods that have both. The methods disagree on it if two put it in opposite orders, each by more than any stated margin, and it's otherwise too close to tell if one is within that margin. Signs are counted likewise. A percentage is null where the mean size is within the margin. Agreement between methods doesn't show that they're right.", "quantities": [{"quantity": "the mean energy of HX(g) → HX(surface, split or whole), in eV", "methods_and_checks": ["r²SCAN+rVV10, on the lowest structures that a search on learned potentials and DFT's relaxations found. A mean or a change counts from the starting surface. RPBE, rev-vdW-DF2 and HSE06 are single points on the r²SCAN+rVV10 structures and lattice, and of those only rev-vdW-DF2 has dispersion. The cell keeps the untreated lattice, so a modified layer can be strained. Energies have no zero-point, thermal or spin–orbit terms, and none is a barrier. These values haven't been checked against measurements."], "members": [{"member": "F", "note": "The added atoms lie on the surface, and break none of its back bonds. Still whole: 0 of the 2 HF. Formed, and still on the surface: 2 H₂O.", "r²SCAN+rVV10": -0.84, "RPBE": -0.4, "rev-vdW-DF2": -0.69, "HSE06": -0.59}, {"member": "Cl", "note": "The added atoms lie on the surface, and break none of its back bonds. Still whole: 2 of the 2 HCl.", "r²SCAN+rVV10": -0.43, "RPBE": -0.01, "rev-vdW-DF2": -0.37, "HSE06": -0.2}], "agreement": {"margin": 0.03, "all methods": {"on_each_member's_sign": {"agree": 1, "disagree": 0, "too_close_to_tell": 1}, "on_each_pair's_order": {"agree": 1, "disagree": 0}}, "RPBE against r²SCAN+rVV10": {"on_each_member's_sign": {"agree": 1, "disagree": 0, "too_close_to_tell": 1}, "on_each_pair's_order": {"agree": 1, "disagree": 0}, "mean_difference": 0.43, "mean_absolute_difference_as_percent_of_the_mean_size": 67.7, "mean_absolute_difference_in_changes_between_members_as_percent_of_their_mean_size": 4.9}, "rev-vdW-DF2 against r²SCAN+rVV10": {"on_each_member's_sign": {"agree": 2, "disagree": 0}, "on_each_pair's_order": {"agree": 1, "disagree": 0}, "mean_difference": 0.105, "mean_absolute_difference_as_percent_of_the_mean_size": 16.5, "mean_absolute_difference_in_changes_between_members_as_percent_of_their_mean_size": 22.0}, "HSE06 against r²SCAN+rVV10": {"on_each_member's_sign": {"agree": 2, "disagree": 0}, "on_each_pair's_order": {"agree": 1, "disagree": 0}, "mean_difference": 0.24, "mean_absolute_difference_as_percent_of_the_mean_size": 37.8, "mean_absolute_difference_in_changes_between_members_as_percent_of_their_mean_size": 4.9}}}, {"quantity": "the rise of the vacuum level over the slab's inside, in eV", "methods_and_checks": ["r²SCAN+rVV10, on the lowest structures that a search on learned potentials and DFT's relaxations found. A mean or a change counts from the starting surface. RPBE, rev-vdW-DF2 and HSE06 are single points on the r²SCAN+rVV10 structures and lattice, and of those only rev-vdW-DF2 has dispersion. The cell keeps the untreated lattice, so a modified layer can be strained. Energies have no zero-point, thermal or spin–orbit terms, and none is a barrier. These values haven't been checked against measurements."], "members": [{"member": "F", "r²SCAN+rVV10": 0.03, "RPBE": 0.05, "rev-vdW-DF2": 0.04, "HSE06": 0.05}, {"member": "Cl", "r²SCAN+rVV10": 0.05, "RPBE": 0.07, "rev-vdW-DF2": 0.04, "HSE06": 0.04}], "agreement": {"margin": 0.03, "all methods": {"on_each_member's_sign": {"agree": 1, "disagree": 0, "too_close_to_tell": 1}, "on_each_pair's_order": {"agree": 0, "disagree": 0, "too_close_to_tell": 1}}, "RPBE against r²SCAN+rVV10": {"on_each_member's_sign": {"agree": 1, "disagree": 0, "too_close_to_tell": 1}, "on_each_pair's_order": {"agree": 0, "disagree": 0, "too_close_to_tell": 1}, "mean_difference": 0.02, "mean_absolute_difference_as_percent_of_the_mean_size": 50.0, "mean_absolute_difference_in_changes_between_members_as_percent_of_their_mean_size": null}, "rev-vdW-DF2 against r²SCAN+rVV10": {"on_each_member's_sign": {"agree": 1, "disagree": 0, "too_close_to_tell": 1}, "on_each_pair's_order": {"agree": 0, "disagree": 0, "too_close_to_tell": 1}, "mean_difference": 0.0, "mean_absolute_difference_as_percent_of_the_mean_size": 25.0, "mean_absolute_difference_in_changes_between_members_as_percent_of_their_mean_size": null}, "HSE06 against r²SCAN+rVV10": {"on_each_member's_sign": {"agree": 1, "disagree": 0, "too_close_to_tell": 1}, "on_each_pair's_order": {"agree": 0, "disagree": 0, "too_close_to_tell": 1}, "mean_difference": 0.005, "mean_absolute_difference_as_percent_of_the_mean_size": 37.5, "mean_absolute_difference_in_changes_between_members_as_percent_of_their_mean_size": null}}}, {"quantity": "the energy to take off H₂O(g), in eV", "methods_and_checks": ["r²SCAN+rVV10. Each value is one local removal from the lowest structure that a search found, with ligands from within 5 Å. What stays behind was only relaxed, so a value is an upper bound, and can jump by several eV between members with the atom that was within reach and how well its hole heals. All the methods share those structures, so their agreement doesn't make such a jump a trend in etching. None has been checked against a measurement. RPBE, rev-vdW-DF2 and HSE06 are single points on the r²SCAN+rVV10 structures and lattice, and of those only rev-vdW-DF2 has dispersion. The cell keeps the untreated lattice, so a modified layer can be strained. Energies have no zero-point, thermal or spin–orbit terms, and none is a barrier."], "members": [{"member": "F", "note": "Bonds cut: none. It had 2 of its 2 ligands already.", "r²SCAN+rVV10": 0.65, "RPBE": 0.17, "rev-vdW-DF2": 0.56, "HSE06": 0.4}, {"member": "Cl", "note": "Bonds cut: 1 Si–O and 1 Cl–H. It had 1 of its 2 ligands, and took 1 from other atoms.", "r²SCAN+rVV10": 1.05, "RPBE": 0.68, "rev-vdW-DF2": 1.01, "HSE06": 0.88}], "agreement": {"margin": 0.03, "all methods": {"on_each_member's_sign": {"agree": 2, "disagree": 0}, "on_each_pair's_order": {"agree": 1, "disagree": 0}}, "RPBE against r²SCAN+rVV10": {"on_each_member's_sign": {"agree": 2, "disagree": 0}, "on_each_pair's_order": {"agree": 1, "disagree": 0}, "mean_difference": -0.425, "mean_absolute_difference_as_percent_of_the_mean_size": 50.0, "mean_absolute_difference_in_changes_between_members_as_percent_of_their_mean_size": 27.5}, "rev-vdW-DF2 against r²SCAN+rVV10": {"on_each_member's_sign": {"agree": 2, "disagree": 0}, "on_each_pair's_order": {"agree": 1, "disagree": 0}, "mean_difference": -0.065, "mean_absolute_difference_as_percent_of_the_mean_size": 7.6, "mean_absolute_difference_in_changes_between_members_as_percent_of_their_mean_size": 12.5}, "HSE06 against r²SCAN+rVV10": {"on_each_member's_sign": {"agree": 2, "disagree": 0}, "on_each_pair's_order": {"agree": 1, "disagree": 0}, "mean_difference": -0.21, "mean_absolute_difference_as_percent_of_the_mean_size": 24.7, "mean_absolute_difference_in_changes_between_members_as_percent_of_their_mean_size": 20.0}}}]}